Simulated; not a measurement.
{"formula": "Ca2AgAtO6", "space_group": "R3", "property": "band gap", "method": {"name": "HSE06, without phonons or spin–orbit coupling, but for the values that name the coupling", "program": "dft", "known_error": "In our tests on 80 compounds of Cu or Ag, HSE06 missed the measured gap by 0.35 eV on average, and was usually too narrow."}, "notes": ["HSE06's band edges were sought on its k-mesh, at points where the ground state's bands lie at or near their edges, and where its own levels pointed to a narrower gap. So a place that symmetry doesn't fix is usually taken from those bands, and is only rough.", "The change that spin–orbit coupling makes to the gap is from HSE06 made self-consistent with it.", "Coordinates of k are in the reciprocal axes of the conventional cell.", "The remaining notes are on the crystal's structure and ground state.", "Nearly all the compounds of At from which the hull is built are copies of like elements' compounds, so a missing competing phase is likelier than usual.", "Spin–orbit coupling, left out unless a result names it, is strong in At. In our r²SCAN tests it raised four astatides' formation energies by 0.2 eV per At atom, lowered KAtF₄'s by as much, and narrowed the astatides' gaps by up to 0.9 eV.", "r²SCAN puts Cu's and Ag's filled d levels too high, so such a compound's gap is typically 0.8 to 1.5 eV too narrow, and can close."], "caution": "Some of these results are doubtful; see the notes after them.", "structure": {"cell": {"a": 5.784, "c": 14.871}, "sites": [["Ag", "3a", 0, 0, 0], ["Ca", "3a", 0, 0, 0.2177], ["Ca", "3a", 0, 0, 0.725], ["At", "3a", 0, 0, 0.512], ["O", "9b", 0.017, 0.7353, 0.5983], ["O", "9b", 0.0614, 0.3461, 0.1077]], "relaxed_in": "r²SCAN", "starting_structure": "a guess, made by putting other elements into another crystal's structure, with its cell estimated from like compounds, by learned potentials and a fit to DFT's volumes"}, "values": {"band_gap_eV": 0.52, "gap_type": "indirect", "valence_top_at": "near k = (0, 0, 0.2)", "conduction_bottom_at": "Γ", "least_direct_gap_eV": 0.56, "least_direct_gap_at": "Γ", "band_gap_with_spin_orbit_eV": 0.53, "gap_type_with_spin_orbit": "indirect, but nearly direct", "least_direct_gap_with_spin_orbit_eV": 0.55}, "ground_state": {"method": "r²SCAN", "program": "dft", "energy_above_hull_meV_per_atom": 56, "band_gap_eV": 0.0, "band_gap_with_spin_orbit_eV": 0.0, "magnetic_order": "none"}, "notes_on_the_results": {"notes": ["At their nearest, the two edges' k-points lie 0.08 Å⁻¹ apart.", "The structure was relaxed as a metal's, since r²SCAN leaves it no gap.", "In so narrow a gap the coupling may have inverted the bands, which this calculation doesn't check.", "The remaining notes are on the crystal's structure and ground state.", "Spin–orbit coupling takes the ground state's density of states at the Fermi level from 0.06 to 0.04 per eV per atom."]}, "run_times": {"this_property": ["HSE06 single point with band energies, 2 runs (10 atoms, 5×5×5 k-mesh): 43 s (bands at 4 k-points) and 91 s (bands at 3 k-points) on 16 vCPUs.", "HSE06 single point (10 atoms, 5×5×5 k-mesh): 42 s on 16 vCPUs (Intel Xeon).", "HSE06+SOC single point with band energies, 2 runs (10 atoms, 5×5×5 k-mesh): 7.5 min (bands at 3 k-points) and 9.9 min (bands at 2 k-points) on 16 vCPUs (Intel Xeon).", "Together these used 5.4 vCPU-hours."]}}